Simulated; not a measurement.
{"formula": "Fr2AgInF6", "space_group": "Fm-3m", "property": "Bader charges", "method": {"name": "r²SCAN, with Bader's analysis of the density", "program": "our DFT code", "known_error": "In our tests on over 100 crystals, our DFT code's and VASP's mean charges of an element differed by 0.01 e in the median, and by about 0.3 e at most, in perchlorates, where our DFT code's match a calculation with all the electrons."}, "notes": ["A Bader charge is not an oxidation state: in a salt it's usually smaller, and in an alloy it also counts how the atoms share the space.", "Our own script averages the atoms' charges, and gives any maximum of the density on a bond between two like atoms of a non-metal or metalloid to those atoms.", "The values leave out spin–orbit coupling.", "The remaining notes are on the crystal's structure and ground state.", "Nearly all the compounds of Fr from which the hull is built are copies of like elements' compounds, so a missing competing phase is likelier than usual.", "r²SCAN puts Cu's and Ag's filled d levels too high, so such a compound's gap is typically 1 to 2 eV too narrow, and can close."], "values": {"mean_charges_e": {"Fr": 0.94, "Ag": 0.81, "In": 2.16, "F": -0.81}, "mean_basin_volumes_Å3": {"Fr": 35.8, "Ag": 19.3, "In": 11.0, "F": 14.8}}, "structure": {"cell": {"a": 9.139}, "sites": [["Fr", "8c", 0.25, 0.25, 0.25], ["Ag", "4a", 0, 0, 0], ["In", "4b", 0.5, 0.5, 0.5], ["F", "24e", 0.2711, 0, 0]], "relaxed_in": "r²SCAN", "starting_structure": "a guess, made by putting other elements into another crystal's structure, with its cell estimated from like compounds, by learned potentials and a fit to DFT's volumes"}, "ground_state": {"method": "r²SCAN", "program": "our DFT code", "energy_above_hull_meV_per_atom": 0, "magnetic_order": "none"}, "run_times": {"this_property": ["Our DFT code, r²SCAN single point with Bader charges (10 atoms, 6×6×6 k-mesh): 15 s on 4 vCPUs (Intel Xeon)."]}}